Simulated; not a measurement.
{"formula": "TiCrC", "space_group": "P-62m", "property": "magnetic ground state among collinear orders", "method": {"name": "r²SCAN", "program": "dft", "known_error": "On metals of V to Ni other than oxides and halides in our tests, it told rightly whether a magnet has a net moment or is an antiferromagnet in 82 of 96, made strong magnets' net moments 14% too large on average, and gave moments to 13 of 22 that have no magnetic order. Its competing phases and elements may have used one too. Put on one zero, their energies agreed within 0.13 meV per atom in nine of ten, but about one magnetic run in fifty ended in another state."}, "notes": ["The moments are spins alone, and a site's is that within a sphere whose radius is about 0.4 of its atom's shortest bond.", "A label such as C1 counts that element's sites, in the structure's order.", "Moments that are too large can reverse the polarisation's sign, as they do in iron.", "In our tests r²SCAN made most magnetic metals' net moments too large, a few by over half. A weak moment can be several times too large, and even a large one may not be real."], "caution": "Some of these results are doubtful; see the notes after them.", "values": {"magnetic_order": "ferromagnetic", "kind_of_order_is_decided_in_this_method": true, "net_moment_μB_per_formula_unit": 1.28, "magnetisation_T": 0.49, "site_moments_μB": {"Ti": -0.22, "Cr": 1.37, "C1": -0.12}, "spin_polarisation_at_fermi_level_percent": -40, "list_of_orders": [{"order": "parallel spins", "energy_meV_per_magnetic_atom": 0}, {"order": "spins opposed in none of the Cr–Cr pairs at 2.53 Å, half at 3.05 Å and none at 3.90 Å", "energy_meV_per_magnetic_atom": 60}, {"order": "spins opposed in none of the Cr–Cr pairs at 2.53 Å, all at 3.05 Å and 2/3 at 3.90 Å", "energy_meV_per_magnetic_atom": 72}, {"order": "spins opposed in none of the Cr–Cr pairs at 2.53 Å, none at 3.05 Å and 2/3 at 3.90 Å", "energy_meV_per_magnetic_atom": 84}]}, "structure": {"cell": {"a": 5.886, "c": 3.047}, "sites": [["Ti", "3f", 0.4095, 0, 0], ["Cr", "3g", 0.7516, 0, 0.5], ["C", "1a", 0, 0, 0], ["C", "2d", "1/3", "2/3", 0.5]], "relaxed_in": "r²SCAN", "starting_structure": "a guess, made by putting other elements into a known structure and scaling its cell"}, "ground_state": {"method": "r²SCAN", "program": "dft", "energy_above_hull_meV_per_atom": 300}, "notes_on_the_results": {"notes": ["By their coarse meshes of k-points, the list's energies can be several meV off.", "The polarisation is averaged over about 0.1 eV, and is negative since it favours the minority spin.", "This is the lowest state found from 21 collinear starts. The list's distances and energies, per Cr, are from rougher runs with fewer k-points, on the structure relaxed from parallel spins. With the two compared states relaxed and with the full k-points, the best other state of short period lies 69 meV per Cr higher. An order that turns over less often, as with two layers up and two down, lies closer to parallel spins, at +60 meV per Cr in the rougher runs, but isn't counted as the best other state. The list leaves out further states, from +118 up."]}}